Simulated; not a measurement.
{"material": "Cmc2₁ Si₂N₂O(110) on Pca2₁ HfO₂(100)", "family": "junctions of semiconductors and insulators", "design": {"substrate": "HfO2 Pca2_1", "film": "Si2N2O", "fit": 1}, "method": "One abrupt interface between two stoichiometric slabs in vacuum, at 0 K, with the film strained to the substrate. Indices are on the axes of each space group's standard setting. Each crystal was relaxed beforehand in r²SCAN+rVV10 in VASP. The learned potential PET-MAD ranked its faces and endings, and with D3 chose the arrangement, and but for magnetic metals and some other magnets set the film's thinning and inner displacements and each slab's far face, which DFT holds as they are. r²SCAN+rVV10 in our DFT code (PAW, 480 eV, dipole correction) relaxed up to 6 Å on each side of the interface, and the same atoms of each slab alone, for up to three pairs of endings. The values are those of the pair with the highest work of separation less the cost of its two cuts, which is the potential's less what the bare slabs gain in DFT. Band edges are those of the unstrained bulk crystals in HSE06, plus any spin–orbit shift from r²SCAN in VASP, lined up by the atoms' potentials in each slab's middle, and followed to the interface along any field there.", "check_against_measurements": {"summary": "The valence offsets were compared with published measurements on 103 pairs, whatever face was measured, and the conduction offsets on 40, many of them derived from measured gaps. They were 0.91 and 0.93 eV off (root mean square). Half of the valence offsets were within 0.38 eV, but 19 missed by over 1 eV, and the worst by 3.9 eV. Sorted afterwards, those with a face that is said to be made neutral by a partly filled plane, or with a warning of a field, did no better than predicting no change, and those with a gap of over 6 eV were about 1.2 eV off. The work and the dipole are unchecked. About a fifth of the library was added after this comparison: most of its magnets, ordered alloys and semimetals, every crystal of over 24 atoms, and those with Pr, Nd or a noble gas.", "properties": {"valence offset": {"bar": "missed, with a mean error in a change of 0.92 eV, against a bar of 0.35 and 1.76 for predicting no change", "least_change_taken_as_resolved": "0.95 eV"}, "conduction offset": {"bar": "missed, with a mean error in a change of 0.70 eV, against a bar of 0.35 and 1.42 for predicting no change", "least_change_taken_as_resolved": "0.95 eV"}}}, "warnings": ["Nothing tests how far the two crystals would react in time, or whether this interface could be grown. Other faces, endings or oxygen contents can give very different values."], "caution": "Some of these results are doubtful; see the notes after them.", "substrate": {"formula": "HfO2", "space_group": "Pca2_1", "lattice_lengths_A": [5.223, 5.015, 5.037], "face": "(100)", "cells_in_the_ending": 1, "outer_planes_before_relaxing": "O, O at 0.5 Å, Hf at 1.1 Å, Hf at 1.4 Å (the cut goes through a plane of O₂, and leaves it partly filled, with O)", "on_the_relaxed_bare_face": "each element's outermost atom lies at a depth of 0.0 Å for O and 0.9 Å for Hf", "hse06_gap_eV": 6.04, "r2scan_rvv10_gap_without_spin_orbit_coupling_eV": 4.95, "spin_orbit_coupling_included": true, "bare_ionisation_energy_eV": 8.8, "bare_electron_affinity_eV": 2.76}, "film": {"formula": "Si2N2O", "space_group": "Cmc2_1", "lattice_lengths_A": [8.874, 5.489, 4.849], "face": "(110)", "cells_in_the_ending": 1, "outer_planes_before_relaxing": "SiN, O at 0.6 Å, N at 1.2 Å, Si₂ at 1.6 Å", "on_the_relaxed_bare_face": "each element's outermost atom lies at a depth of 0.0 Å for N, 0.4 Å for Si and 0.5 Å for O", "note": "The lattice lengths are the unstrained crystal's, and the bare levels the strained film's.", "hse06_gap_eV": 6.65, "r2scan_rvv10_gap_without_spin_orbit_coupling_eV": 5.54, "spin_orbit_coupling_included": false, "bare_ionisation_energy_eV": 7.77, "bare_electron_affinity_eV": 1.12}, "fit": "1 cell of Si₂N₂O(110) on 1 of HfO₂(100), with [001] along [010], in 25.3 Å² and 82 atoms; the film is strained by +3.4% and −3.5% in the plane and +0.5% along its normal", "values": {"valence_offset_eV": 1.48, "conduction_offset_eV": 2.09, "work_of_separation_J_per_m2": 2.75, "shortest_distance_across_A": 1.66, "interface_dipole_eV": 0.45, "alignment": "staggered (type II), with the lower conduction edge in HfO₂ and the higher valence edge in Si₂N₂O"}, "standard_errors": {}, "definitions": {"valence_offset_eV": "The film's valence edge less the substrate's.", "conduction_offset_eV": "The film's conduction edge less the substrate's.", "work_of_separation_J_per_m2": "The energy to part the interface into two relaxed slabs, with the film still strained.", "shortest_distance_across_A": "The shortest distance between an atom of the substrate and one of the film.", "interface_dipole_eV": "How far joining raises the film's levels against the substrate's, from where a common vacuum level puts them."}, "search": ["the learned potential PET-MAD, with D3's dispersion, relaxed 32 placings, and has a work of separation of 2.79 J/m² for this one", "HfO₂ ends, before relaxing and in one cell of its face, in O, O at 0.5 Å, Hf at 1.1 Å, Hf at 1.4 Å (the cut goes through a plane of O₂, and leaves it partly filled, with O)", "Si₂N₂O ends, before relaxing and in one cell of its face, in SiN, O at 0.6 Å, N at 1.2 Å, Si₂ at 1.6 Å"], "other_endings": [], "bonding": "shortest distance across 1.66 Å (Si–O, the film's atom first); contacts within 1.17 times their covalent radii and 0.7 Å of both atoms' shortest: Si–O 4.0 per nm² at 1.66 Å, N–Hf 4.0 per nm² at 2.18 Å", "structure": {"cell_A": [[5.015, 0.0, 0.0], [0.0, 5.037, 0.0], [0.0, 0.0, 50.4]], "symbols": "O O Hf Hf O O O O Hf Hf O O O O Hf Hf O O O O Hf Hf O O O O Hf Hf O O O O Hf Hf O O O O Hf Hf O O N Si O N Si Si N O Si N N Si O N Si Si N O Si N N Si O N Si Si N O Si N N Si O N Si Si N O Si N", "substrate_atoms": 42, "positions_from_the_learned_potential_A": [[0.01, 3.82, 7.04], [2.46, 1.13, 7.23], [1.2, 2.53, 7.97], [3.79, 4.99, 8.16], [2.72, 3.43, 8.84], [0.08, 1.29, 9.09], [0.11, 3.79, 9.63], [2.74, 0.84, 9.97], [3.82, 2.52, 10.56], [1.18, 5.01, 10.89], [2.18, 3.27, 11.46], [4.83, 1.26, 11.88], [4.82, 3.77, 12.19], [2.15, 0.69, 12.68], [1.17, 2.52, 13.19], [3.85, 0.0, 13.54], [2.87, 3.21, 14.05], [0.2, 1.26, 14.59], [0.2, 3.78, 14.75], [2.87, 0.69, 15.29], [3.85, 2.52, 15.81], [1.17, 0.0, 16.15], [2.15, 3.21, 16.67], [4.81, 1.26, 17.2], [4.81, 3.78, 17.36], [2.15, 0.69, 17.9], [1.17, 2.52, 18.42], [3.85, 0.0, 18.76], [2.87, 3.21, 19.28], [0.18, 1.26, 19.78], [0.19, 3.78, 20.06], [2.83, 0.74, 20.51], [3.82, 2.5, 21.05], [1.2, 5.02, 21.38], [2.2, 3.29, 21.96], [4.91, 1.26, 22.31], [4.81, 3.8, 22.8], [2.29, 0.85, 23.19], [1.1, 2.4, 23.65], [3.89, 0.03, 24.12], [2.14, 3.77, 24.75], [4.88, 1.52, 24.88], [1.76, 4.98, 43.36], [0.24, 0.27, 42.98], [4.67, 1.75, 42.89], [4.24, 4.21, 42.25], [2.52, 4.41, 42.0], [0.04, 2.8, 41.68], [1.74, 2.95, 41.41], [2.37, 0.39, 40.71], [2.55, 1.94, 40.27], [4.26, 2.32, 40.23], [1.75, 2.13, 38.75], [0.05, 2.48, 38.7], [4.82, 3.98, 38.16], [4.25, 1.44, 37.59], [2.55, 1.65, 37.29], [0.04, 0.04, 36.99], [1.74, 0.25, 36.7], [2.31, 2.75, 36.13], [2.55, 4.25, 35.59], [4.26, 4.6, 35.53], [1.75, 4.38, 34.06], [0.04, 4.73, 34.01], [4.82, 1.19, 33.47], [4.25, 3.69, 32.89], [2.55, 3.9, 32.6], [0.04, 2.29, 32.3], [1.74, 2.5, 32.01], [2.31, 5.0, 31.43], [2.55, 1.47, 30.89], [4.25, 1.83, 30.84], [1.74, 1.58, 29.37], [0.03, 1.92, 29.3], [4.79, 3.39, 28.68], [4.23, 0.85, 28.25], [2.54, 1.04, 27.93], [0.01, 4.53, 27.54], [1.72, 4.69, 27.36], [2.31, 2.11, 26.73], [2.61, 3.64, 26.33], [4.19, 4.18, 26.11]], "relaxed_positions_A": [[0.01, 3.82, 7.04], [2.46, 1.13, 7.23], [1.2, 2.53, 7.97], [3.79, 4.99, 8.16], [2.72, 3.43, 8.84], [0.08, 1.29, 9.09], [0.11, 3.79, 9.63], [2.74, 0.84, 9.97], [3.82, 2.52, 10.56], [1.18, 5.01, 10.89], [2.18, 3.27, 11.46], [4.83, 1.26, 11.88], [4.82, 3.77, 12.19], [2.15, 0.69, 12.68], [1.17, 2.52, 13.19], [3.85, 0.0, 13.54], [2.87, 3.21, 14.05], [0.2, 1.26, 14.59], [0.2, 3.78, 14.75], [2.87, 0.69, 15.29], [3.85, 2.52, 15.81], [1.17, 0.0, 16.15], [2.15, 3.21, 16.67], [4.81, 1.26, 17.2], [4.81, 3.78, 17.36], [2.15, 0.69, 17.9], [1.17, 2.52, 18.42], [3.85, 0.0, 18.76], [2.87, 3.21, 19.28], [0.19, 1.26, 19.76], [0.19, 3.78, 20.05], [2.85, 0.73, 20.51], [3.83, 2.51, 21.05], [1.21, 5.01, 21.38], [2.19, 3.28, 21.95], [4.9, 1.24, 22.29], [4.8, 3.79, 22.79], [2.28, 0.84, 23.18], [1.08, 2.39, 23.66], [3.87, 0.01, 24.12], [2.14, 3.76, 24.73], [4.86, 1.51, 24.86], [1.75, 4.97, 43.34], [0.23, 0.26, 42.96], [4.66, 1.74, 42.87], [4.23, 4.2, 42.23], [2.51, 4.41, 41.98], [0.03, 2.79, 41.66], [1.73, 2.95, 41.39], [2.37, 0.38, 40.68], [2.54, 1.93, 40.25], [4.25, 2.31, 40.21], [1.74, 2.12, 38.73], [0.04, 2.47, 38.68], [4.81, 3.97, 38.14], [4.24, 1.43, 37.57], [2.54, 1.64, 37.27], [0.04, 0.03, 36.97], [1.73, 0.24, 36.68], [2.3, 2.74, 36.11], [2.54, 4.24, 35.57], [4.25, 4.59, 35.51], [1.74, 4.37, 34.04], [0.04, 4.72, 33.99], [4.81, 1.18, 33.45], [4.24, 3.68, 32.87], [2.54, 3.89, 32.58], [0.04, 2.28, 32.28], [1.73, 2.49, 31.99], [2.3, 4.99, 31.41], [2.54, 1.46, 30.87], [4.25, 1.82, 30.82], [1.74, 1.58, 29.34], [0.03, 1.92, 29.28], [4.78, 3.38, 28.66], [4.23, 0.84, 28.21], [2.54, 1.03, 27.91], [0.01, 4.51, 27.52], [1.73, 4.67, 27.33], [2.3, 2.09, 26.68], [2.61, 3.63, 26.31], [4.2, 4.15, 26.08]], "largest_force_eV_per_A": 0.065}, "notes_on_the_results": {"warnings": ["HfO₂'s bare levels, and so the dipole, are those of its partly filled plane, and may be far from a real surface's. So may the line-up, where the crystals hardly bond."]}, "run_times": ["structure search with the learned potential PET-MAD and D3 (82 atoms): 175 s on 16 vCPUs (Intel Xeon).", "r²SCAN+rVV10 potentials and edges of a bulk crystal in our DFT code, 2 runs (10 to 12 atoms): 10 to 12 s each on 16 vCPUs (AMD EPYC, Intel Xeon).", "HSE06 band edges of a bulk crystal in our DFT code, 2 runs (10 to 12 atoms): 7 to 11 s each on 16 vCPUs (AMD EPYC).", "r²SCAN+rVV10 relaxation of a slab in our DFT code, 3 runs (40 to 82 atoms): 46 to 281 s each on 16 vCPUs (AMD EPYC, Intel Xeon).", "r²SCAN+rVV10 single point of a slab in our DFT code, 3 runs (40 to 82 atoms): 18 to 204 s each on 16 vCPUs (AMD EPYC, Intel Xeon)."]}